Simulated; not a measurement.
{"series": "Ordered monolayers: R = 11-hydroxyundecyl; bare Pt(111); 5.00 molecules per nm²", "what_changes": "the head", "about": "These values are gathered from the members' own records, and the series may have further members that aren't given here. A pair of members is compared in the methods that have both. The methods disagree on it if two put it in opposite orders, each by more than any stated margin, and it's otherwise too close to tell if one is within that margin. Signs are counted likewise. A percentage is null where the mean size is within the margin. Agreement between methods doesn't show that they're right.", "quantities": [{"quantity": "the energy of the equation, per molecule, in eV", "methods_and_checks": ["Plane-wave PAW DFT in VASP 6.6.1, at 0 K with no vibrations. rev-vdW-DF2 relaxed the structures, and r²SCAN+rVV10, optB88-vdW and BEEF-vdW are single points on those. These calculations missed our marks against measured monolayers, as their changes of work function are off by 69 to 87%, mostly too negative, and their energies are unchecked. A second, harder search of 55 random layers found a packing over 0.1 eV lower for 3 of them, by up to 0.3 eV (16%). It moved their changes of work function, which depend strongly on the packing, by about 0.14 eV (12%) on average, and by up to 1.6 eV."], "members": [{"member": "R–COOH → RCOO* + ½ H₂", "rev-vdW-DF2": -1.16, "r²SCAN+rVV10": -1.34, "optB88-vdW": -1.62, "BEEF-vdW": -0.57}, {"member": "R–PO(OH)₂ → RPO₃H* + ½ H₂", "note": "One of the face's Pt has moved by 1.0 Å under the layer, and the values include that change of the face.", "rev-vdW-DF2": -1.73, "r²SCAN+rVV10": -2.03, "optB88-vdW": -2.28, "BEEF-vdW": -0.87}, {"member": "R–SH → RS* + ½ H₂", "rev-vdW-DF2": -2.35, "r²SCAN+rVV10": -2.53, "optB88-vdW": -2.66, "BEEF-vdW": -1.62}], "agreement": {"margin": 0.1, "all methods": {"on_each_member's_sign": {"agree": 3, "disagree": 0}, "on_each_pair's_order": {"agree": 3, "disagree": 0}}, "r²SCAN+rVV10 against rev-vdW-DF2": {"on_each_member's_sign": {"agree": 3, "disagree": 0}, "on_each_pair's_order": {"agree": 3, "disagree": 0}, "mean_difference": -0.22, "mean_absolute_difference_as_percent_of_the_mean_size": 12.6, "mean_absolute_difference_in_changes_between_members_as_percent_of_their_mean_size": 10.1}, "optB88-vdW against rev-vdW-DF2": {"on_each_member's_sign": {"agree": 3, "disagree": 0}, "on_each_pair's_order": {"agree": 3, "disagree": 0}, "mean_difference": -0.44, "mean_absolute_difference_as_percent_of_the_mean_size": 25.2, "mean_absolute_difference_in_changes_between_members_as_percent_of_their_mean_size": 20.2}, "BEEF-vdW against rev-vdW-DF2": {"on_each_member's_sign": {"agree": 3, "disagree": 0}, "on_each_pair's_order": {"agree": 3, "disagree": 0}, "mean_difference": 0.727, "mean_absolute_difference_as_percent_of_the_mean_size": 41.6, "mean_absolute_difference_in_changes_between_members_as_percent_of_their_mean_size": 22.7}}}, {"quantity": "the change of work function, in eV", "methods_and_checks": ["Plane-wave PAW DFT in VASP 6.6.1, at 0 K with no vibrations. rev-vdW-DF2 relaxed the structures, and r²SCAN+rVV10, optB88-vdW and BEEF-vdW are single points on those. These calculations missed our marks against measured monolayers, as their changes of work function are off by 69 to 87%, mostly too negative, and their energies are unchecked. A second, harder search of 55 random layers found a packing over 0.1 eV lower for 3 of them, by up to 0.3 eV (16%). It moved their changes of work function, which depend strongly on the packing, by about 0.14 eV (12%) on average, and by up to 1.6 eV."], "members": [{"member": "R–COOH → RCOO* + ½ H₂", "rev-vdW-DF2": -2.93, "r²SCAN+rVV10": -2.94, "optB88-vdW": -2.86, "BEEF-vdW": -2.69}, {"member": "R–PO(OH)₂ → RPO₃H* + ½ H₂", "note": "One of the face's Pt has moved by 1.0 Å under the layer, and the values include that change of the face.", "rev-vdW-DF2": -1.96, "r²SCAN+rVV10": -1.91, "optB88-vdW": -1.9, "BEEF-vdW": -1.74}, {"member": "R–SH → RS* + ½ H₂", "rev-vdW-DF2": -2.08, "r²SCAN+rVV10": -2.07, "optB88-vdW": -2.03, "BEEF-vdW": -1.88}], "agreement": {"margin": 0.3, "all methods": {"on_each_member's_sign": {"agree": 3, "disagree": 0}, "on_each_pair's_order": {"agree": 2, "disagree": 0, "too_close_to_tell": 1}}, "r²SCAN+rVV10 against rev-vdW-DF2": {"on_each_member's_sign": {"agree": 3, "disagree": 0}, "on_each_pair's_order": {"agree": 2, "disagree": 0, "too_close_to_tell": 1}, "mean_difference": 0.0167, "mean_absolute_difference_as_percent_of_the_mean_size": 1.0, "mean_absolute_difference_in_changes_between_members_as_percent_of_their_mean_size": 6.2}, "optB88-vdW against rev-vdW-DF2": {"on_each_member's_sign": {"agree": 3, "disagree": 0}, "on_each_pair's_order": {"agree": 2, "disagree": 0, "too_close_to_tell": 1}, "mean_difference": 0.06, "mean_absolute_difference_as_percent_of_the_mean_size": 2.6, "mean_absolute_difference_in_changes_between_members_as_percent_of_their_mean_size": 2.1}, "BEEF-vdW against rev-vdW-DF2": {"on_each_member's_sign": {"agree": 3, "disagree": 0}, "on_each_pair's_order": {"agree": 2, "disagree": 0, "too_close_to_tell": 1}, "mean_difference": 0.22, "mean_absolute_difference_as_percent_of_the_mean_size": 9.5, "mean_absolute_difference_in_changes_between_members_as_percent_of_their_mean_size": 4.1}}}]}